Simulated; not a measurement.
{"material": "I4/mcm Ni₂B(101) on P-3m1 La₂O₃(0001)", "family": "metals on semiconductors and insulators", "design": {"substrate": "La2O3", "film": "Ni2B", "fit": 1}, "method": "One abrupt interface between two stoichiometric slabs in vacuum, at 0 K, with the film strained to the substrate. Indices are on the axes of each space group's standard setting. Each crystal was relaxed beforehand in r²SCAN+rVV10 in VASP. The learned potential PET-MAD ranked its faces and endings, and with D3 chose the arrangement, and but for magnetic metals and some other magnets set the film's thinning and inner displacements and each slab's far face, which DFT holds as they are. r²SCAN+rVV10 in our DFT code (PAW, 480 eV, dipole correction) relaxed up to 6 Å on each side of the interface, and the same atoms of each slab alone, for up to three pairs of endings. The values are those of the pair with the highest work of separation less the cost of its two cuts, which is the potential's less what the bare slabs gain in DFT. Band edges are those of the unstrained bulk crystals in HSE06, plus any spin–orbit shift from r²SCAN in VASP, lined up by the atoms' potentials in each slab's middle, and followed to the interface along any field there.", "check_against_measurements": {"summary": "The barriers were compared with published measurements on 249 pairs, whatever face was measured and with a pair's two barriers related by its measured gap, and were 0.45 eV off for electrons and 0.53 for holes (root mean square), with the largest misses on wide gaps. Their differences between two substrates under one metal beat predicting none, though for electrons only narrowly without the gaps of over 5 eV, but those between two metals on one substrate didn't: they were 0.44 eV off against 0.38, though 70% of those measured at 0.2 eV or more had the right sign. The works were compared with those of 62 pairs, mostly from liquid drops on ceramics or glass and then raised by 28% (the median by which the solid metals' calculated surface energies exceed their liquids' measured surface tensions), and were 0.76 J/m² too high on average, most of all on nitrides, SiC and diamond, and their differences were worse than predicting none (1.04 against 0.54 J/m²). The dipole is unchecked. Where two metals' barriers were calculated to differ by 0.65 eV or more, the measured difference was typically a third of that, so a ranking of metals is the calculation's, and may not hold in real contacts. The 25 electron barriers that were calculated at 0.6 eV or less, with 1.5 eV or more for holes, were 0.5 eV too low on average. About a fifth of the library was added after this comparison: most of its magnets, ordered alloys and semimetals, every crystal of over 24 atoms, and those with Pr, Nd or a noble gas. Eleven electron barriers with those metals, seven of them Cr's, were then 0.77 eV off, or 0.43 without Cr on BN, which was 2.2 eV too low. Three more were stopped unfinished.", "properties": {"electron barrier": {"bar": "missed, with an error in a change of substrate of 0.63 eV, against a bar of 0.40 and 1.31 for predicting no change", "least_change_taken_as_resolved": "0.65 eV"}, "hole barrier": {"bar": "missed, with an error in a change of substrate of 0.80 eV, against a bar of 0.40 and 1.71 for predicting no change", "least_change_taken_as_resolved": "0.8 eV"}}, "failed": {"a barrier's change between two metals on one substrate": "an error of 0.44 eV, against a bar of 0.40 and 0.38 for predicting no change", "work of separation": "an error in a change of 1.04 J/m², against a bar of 0.45 and 0.54 for predicting no change"}}, "known_limit": "Against measurements of liquid metals on crystals with a gap, this method's works of separation did worse than predicting no change. They are those of ideal, clean faces, and can be many times the measured ones, above all on diamond, SiC and nitrides.", "warnings": ["Nothing tests how far the two crystals would react in time, or whether this interface could be grown. Other faces, endings or oxygen contents can give very different values."], "substrate": {"formula": "La2O3", "space_group": "P-3m1", "lattice_lengths_A": [3.924, 3.924, 6.077], "face": "(0001)", "cells_in_the_ending": 1, "outer_planes_before_relaxing": "O, La at 0.7 Å, O at 2.1 Å", "on_the_relaxed_bare_face": "each element's outermost atom lies at a depth of 0.0 Å for O and 0.6 Å for La", "hse06_gap_eV": 5.27, "r2scan_rvv10_gap_without_spin_orbit_coupling_eV": 4.18, "spin_orbit_coupling_included": true, "bare_ionisation_energy_eV": 6.37, "bare_electron_affinity_eV": 1.09}, "film": {"formula": "Ni2B", "space_group": "I4/mcm", "lattice_lengths_A": [4.922, 4.922, 4.195], "face": "(101)", "cells_in_the_ending": 1, "outer_planes_before_relaxing": "NiB, Ni at 0.5 Å, NiB at 1.7 Å, Ni at 2.1 Å", "on_the_relaxed_bare_face": "each element's outermost atom lies at a depth of 0.0 Å for Ni and 0.3 Å for B", "note": "The lattice lengths are the unstrained crystal's, and the bare levels the strained film's.", "bare_work_function_eV": 4.97}, "fit": "5 cells of Ni₂B(101) on 6 of La₂O₃(0001), with [1-3-1] along [11-20], in 80.0 Å² and 195 atoms; the film is strained by +3.8% and −3.2% in the plane and −0.1% along its normal", "values": {"electron_barrier_eV": 2.41, "hole_barrier_eV": 2.87, "work_of_separation_J_per_m2": 1.4, "shortest_distance_across_A": 1.95, "interface_dipole_eV": 1.47}, "standard_errors": {}, "definitions": {"electron_barrier_eV": "The substrate's conduction edge less the Fermi level.", "hole_barrier_eV": "The Fermi level less the substrate's valence edge.", "work_of_separation_J_per_m2": "The energy to part the interface into two relaxed slabs, with the film still strained.", "shortest_distance_across_A": "The shortest distance between an atom of the substrate and one of the film.", "interface_dipole_eV": "How far joining raises the film's levels against the substrate's, from where a common vacuum level puts them."}, "search": ["the learned potential PET-MAD, with D3's dispersion, relaxed 32 placings, and has a work of separation of 1.50 J/m² for this one", "La₂O₃ ends, before relaxing and in one cell of its face, in O, La at 0.7 Å, O at 2.1 Å", "Ni₂B ends, before relaxing and in one cell of its face, in NiB, Ni at 0.5 Å, NiB at 1.7 Å, Ni at 2.1 Å"], "other_endings": [], "bonding": "shortest distance across 1.95 Å (Ni–O, the film's atom first); contacts within 1.17 times their covalent radii and 0.7 Å of both atoms' shortest: Ni–O 8.7 per nm² at 1.95–2.07 Å, B–La 5.0 per nm² at 2.93–3.40 Å, Ni–La 3.7 per nm² at 3.04–3.44 Å", "structure": {"cell_A": [[-7.848, 0.0, 0.0], [1.962, -10.195, 0.0], [0.0, 0.0, 43.2]], "symbols": "O La O La O O La O La O O La O La O O La O La O O La O La O O La O La O O La O La O O La O La O O La O La O O La O La O O La O La O O La O La O O La O La O O La O La O O La O La O O La O La O O La O La O O La O La O Ni B Ni Ni B Ni Ni B Ni Ni B Ni Ni B Ni Ni B Ni Ni B Ni Ni B Ni Ni B Ni Ni B Ni Ni B Ni Ni B Ni Ni B Ni Ni B Ni Ni B Ni Ni B Ni Ni B Ni Ni B Ni Ni B Ni Ni B Ni Ni B Ni Ni B Ni Ni B Ni Ni B Ni Ni B Ni Ni B Ni Ni B Ni Ni B Ni Ni B Ni Ni B Ni Ni B Ni Ni B Ni Ni B Ni Ni B Ni Ni B Ni", "substrate_atoms": 90, "positions_from_the_learned_potential_A": [[-3.93, -4.53, 7.46], [-1.96, -5.67, 8.08], [-3.92, -6.79, 9.62], [-3.93, -4.53, 11.11], [-1.96, -5.66, 11.79], [-3.92, -4.53, 13.55], [-1.96, -5.66, 14.21], [-3.92, -6.8, 15.7], [-3.92, -4.53, 17.19], [-1.96, -5.66, 17.85], [-3.97, -4.55, 19.69], [-1.95, -5.64, 20.27], [-3.78, -6.98, 22.03], [-3.93, -4.69, 23.49], [-1.85, -5.52, 24.02], [-5.89, -1.14, 7.46], [-3.93, -2.27, 8.08], [-5.88, -3.39, 9.62], [-5.89, -1.13, 11.11], [-3.92, -2.26, 11.79], [-5.89, -1.13, 13.55], [-3.92, -2.27, 14.21], [-5.89, -3.4, 15.7], [-5.89, -1.13, 17.19], [-3.92, -2.27, 17.85], [-5.88, -1.18, 19.55], [-3.94, -2.26, 20.3], [-6.07, -3.41, 21.84], [-5.95, -1.15, 23.38], [-4.13, -2.43, 23.97], [-0.0, -4.53, 7.46], [-5.89, -5.67, 8.08], [0.0, -6.79, 9.62], [-0.0, -4.53, 11.11], [-5.88, -5.66, 11.79], [0.0, -4.53, 13.55], [-5.89, -5.66, 14.21], [0.0, -6.8, 15.7], [0.0, -4.53, 17.19], [-5.89, -5.66, 17.85], [-0.01, -4.5, 19.56], [-5.97, -5.64, 20.29], [-0.15, -6.41, 21.73], [0.1, -4.49, 23.29], [-5.88, -5.93, 23.89], [-1.96, -1.14, 7.46], [-0.0, -2.27, 8.08], [-1.96, -3.39, 9.62], [-1.96, -1.13, 11.11], [0.0, -2.26, 11.79], [-1.96, -1.13, 13.55], [0.0, -2.27, 14.21], [-1.96, -3.4, 15.7], [-1.96, -1.13, 17.19], [0.0, -2.27, 17.85], [-1.96, -1.09, 19.67], [0.01, -2.25, 20.28], [-1.92, -3.25, 21.88], [-2.18, -1.21, 23.33], [-0.22, -2.16, 24.33], [-1.96, -7.93, 7.46], [-0.0, -9.07, 8.08], [-1.96, -10.19, 9.62], [-1.96, -7.93, 11.11], [0.0, -9.06, 11.79], [-1.96, -7.93, 13.55], [0.0, -9.06, 14.21], [-3.92, 0.0, 15.7], [-1.96, -7.93, 17.19], [0.0, -9.06, 17.85], [-1.92, -7.93, 19.68], [0.02, -9.06, 20.34], [-4.15, -0.27, 21.8], [-1.79, -7.78, 23.25], [0.09, -9.08, 22.85], [-5.89, -7.93, 7.46], [-3.93, -9.07, 8.08], [-5.88, -10.19, 9.62], [-5.89, -7.93, 11.11], [-3.92, -9.06, 11.79], [-5.89, -7.93, 13.55], [-3.92, -9.06, 14.21], [0.0, 0.0, 15.7], [-5.89, -7.93, 17.19], [-3.92, -9.06, 17.85], [-5.89, -7.92, 19.71], [-3.88, -9.13, 20.3], [-7.43, -0.08, 21.83], [-5.68, -8.19, 23.39], [-3.52, -9.16, 24.31], [-2.32, -2.78, 35.74], [-1.5, -0.83, 35.52], [0.1, -2.26, 35.34], [-0.05, -0.1, 34.29], [-0.09, -9.73, 34.01], [-1.96, -1.67, 33.7], [0.03, -2.2, 32.64], [0.1, -4.37, 32.41], [0.87, -9.88, 32.14], [-2.01, -1.59, 31.08], [-0.45, -3.03, 30.8], [-7.45, -1.12, 30.55], [0.85, -9.78, 29.45], [-1.05, -1.77, 29.23], [0.51, -3.19, 28.96], [-7.45, -1.01, 27.96], [-1.54, -0.43, 27.54], [-1.45, -2.65, 27.36], [0.51, -3.07, 25.97], [-0.2, -9.41, 26.06], [-0.53, -0.71, 25.74], [-3.11, -6.85, 35.74], [-2.29, -4.91, 35.52], [-0.68, -6.34, 35.34], [-0.84, -4.18, 34.29], [-2.84, -3.61, 34.01], [-2.75, -5.75, 33.7], [-0.75, -6.28, 32.64], [-0.69, -8.44, 32.41], [-1.87, -3.76, 32.14], [-2.79, -5.67, 31.08], [-1.24, -7.11, 30.8], [-0.38, -5.19, 30.55], [-1.91, -3.67, 29.5], [-1.85, -5.86, 29.24], [-0.27, -7.29, 28.95], [-0.44, -5.09, 27.96], [-2.37, -4.53, 27.64], [-2.29, -6.75, 27.34], [-0.26, -7.25, 26.25], [-2.94, -3.33, 26.27], [-1.48, -4.89, 25.8], [-5.86, -0.74, 35.74], [-3.07, -8.99, 35.52], [-3.43, -0.22, 35.34], [-1.62, -8.26, 34.29], [-3.62, -7.69, 34.01], [-3.53, -9.82, 33.7], [-3.5, -0.16, 32.64], [-3.44, -2.33, 32.41], [-2.66, -7.84, 32.14], [-3.58, -9.75, 31.08], [-3.99, -1.0, 30.8], [-1.17, -9.27, 30.55], [-2.69, -7.76, 29.47], [-2.61, -9.91, 29.24], [-3.0, -1.15, 28.96], [-1.18, -9.16, 27.89], [-3.2, -8.59, 27.55], [-5.0, -0.54, 27.38], [-2.95, -1.08, 26.31], [-3.83, -7.23, 26.21], [-2.18, -8.92, 25.78], [-6.64, -4.81, 35.74], [-5.82, -2.87, 35.52], [-4.22, -4.3, 35.34], [-4.37, -2.14, 34.29], [-6.37, -1.57, 34.01], [-6.28, -3.71, 33.7], [-4.28, -4.24, 32.64], [-4.22, -6.4, 32.41], [-5.41, -1.73, 32.14], [-6.32, -3.63, 31.08], [-4.77, -5.07, 30.8], [-3.92, -3.15, 30.55], [-5.43, -1.64, 29.48], [-5.38, -3.82, 29.25], [-3.82, -5.26, 28.98], [-3.96, -3.05, 27.98], [-5.94, -2.46, 27.51], [-5.92, -4.52, 27.34], [-3.84, -5.14, 26.42], [-6.45, -1.22, 26.24], [-4.79, -2.64, 25.79], [0.42, -8.89, 35.74], [1.24, -6.95, 35.52], [-5.0, -8.38, 35.34], [-5.16, -6.22, 34.29], [0.69, -5.65, 34.01], [0.78, -7.78, 33.7], [-5.07, -8.32, 32.64], [-6.97, -0.29, 32.41], [-6.19, -5.8, 32.14], [0.74, -7.71, 31.08], [-5.55, -9.15, 30.8], [-4.7, -7.23, 30.55], [-6.23, -5.72, 29.44], [-6.17, -7.9, 29.21], [-4.58, -9.29, 28.93], [-4.79, -7.11, 27.9], [1.11, -6.54, 27.54], [1.3, -8.78, 27.25], [-4.52, -9.22, 26.06], [0.46, -5.28, 26.2], [-5.73, -6.51, 25.75]], "relaxed_positions_A": [[-3.93, -4.53, 7.46], [-1.96, -5.67, 8.08], [-3.92, -6.79, 9.62], [-3.93, -4.53, 11.11], [-1.96, -5.66, 11.79], [-3.92, -4.53, 13.55], [-1.96, -5.66, 14.21], [-3.92, -6.8, 15.7], [-3.92, -4.53, 17.19], [-1.96, -5.66, 17.85], [-3.96, -4.55, 19.7], [-1.94, -5.64, 20.29], [-3.79, -6.96, 21.98], [-3.91, -4.65, 23.44], [-1.85, -5.53, 23.99], [-5.89, -1.14, 7.46], [-3.93, -2.27, 8.08], [-5.88, -3.39, 9.62], [-5.89, -1.13, 11.11], [-3.92, -2.26, 11.79], [-5.89, -1.13, 13.55], [-3.92, -2.27, 14.21], [-5.89, -3.4, 15.7], [-5.89, -1.13, 17.19], [-3.92, -2.27, 17.85], [-5.88, -1.18, 19.55], [-3.95, -2.26, 20.31], [-6.02, -3.39, 21.85], [-5.95, -1.13, 23.38], [-4.1, -2.38, 23.97], [-0.0, -4.53, 7.46], [-5.89, -5.67, 8.08], [0.0, -6.79, 9.62], [-0.0, -4.53, 11.11], [-5.88, -5.66, 11.79], [0.0, -4.53, 13.55], [-5.89, -5.66, 14.21], [0.0, -6.8, 15.7], [0.0, -4.53, 17.19], [-5.89, -5.66, 17.85], [0.0, -4.5, 19.58], [-5.95, -5.66, 20.31], [-0.11, -6.47, 21.74], [0.1, -4.49, 23.28], [-5.85, -5.9, 23.83], [-1.96, -1.14, 7.46], [-0.0, -2.27, 8.08], [-1.96, -3.39, 9.62], [-1.96, -1.13, 11.11], [0.0, -2.26, 11.79], [-1.96, -1.13, 13.55], [0.0, -2.27, 14.21], [-1.96, -3.4, 15.7], [-1.96, -1.13, 17.19], [0.0, -2.27, 17.85], [-1.97, -1.1, 19.69], [0.02, -2.24, 20.29], [-1.93, -3.3, 21.88], [-2.15, -1.2, 23.3], [-0.2, -2.17, 24.3], [-1.96, -7.93, 7.46], [-0.0, -9.07, 8.08], [-1.96, -10.19, 9.62], [-1.96, -7.93, 11.11], [0.0, -9.06, 11.79], [-1.96, -7.93, 13.55], [0.0, -9.06, 14.21], [-3.92, 0.0, 15.7], [-1.96, -7.93, 17.19], [0.0, -9.06, 17.85], [-1.92, -7.93, 19.68], [0.01, -9.06, 20.36], [-4.16, -0.22, 21.78], [-1.81, -7.78, 23.24], [0.08, -9.08, 22.88], [-5.89, -7.93, 7.46], [-3.93, -9.07, 8.08], [-5.88, -10.19, 9.62], [-5.89, -7.93, 11.11], [-3.92, -9.06, 11.79], [-5.89, -7.93, 13.55], [-3.92, -9.06, 14.21], [0.0, 0.0, 15.7], [-5.89, -7.93, 17.19], [-3.92, -9.06, 17.85], [-5.89, -7.93, 19.72], [-3.88, -9.13, 20.3], [-7.49, -0.13, 21.8], [-5.72, -8.13, 23.35], [-3.55, -9.14, 24.3], [-2.33, -2.75, 35.75], [-1.51, -0.8, 35.53], [0.1, -2.23, 35.35], [-0.06, -0.07, 34.3], [-0.09, -9.7, 34.02], [-1.97, -1.64, 33.71], [0.03, -2.17, 32.65], [0.09, -4.34, 32.42], [0.87, -9.85, 32.15], [-2.01, -1.56, 31.09], [-0.46, -3.0, 30.81], [-7.45, -1.09, 30.56], [0.84, -9.76, 29.46], [-1.05, -1.75, 29.24], [0.5, -3.17, 28.97], [-7.46, -1.0, 27.96], [-1.56, -0.43, 27.56], [-1.45, -2.64, 27.37], [0.51, -3.09, 26.0], [-0.2, -9.43, 26.08], [-0.55, -0.76, 25.77], [-3.11, -6.82, 35.75], [-2.29, -4.88, 35.53], [-0.69, -6.31, 35.35], [-0.84, -4.15, 34.3], [-2.84, -3.58, 34.02], [-2.75, -5.72, 33.71], [-0.76, -6.25, 32.65], [-0.69, -8.41, 32.42], [-1.88, -3.74, 32.15], [-2.79, -5.64, 31.09], [-1.24, -7.08, 30.81], [-0.39, -5.16, 30.56], [-1.92, -3.66, 29.51], [-1.86, -5.84, 29.25], [-0.27, -7.27, 28.95], [-0.46, -5.09, 27.96], [-2.38, -4.53, 27.66], [-2.31, -6.76, 27.35], [-0.28, -7.26, 26.28], [-2.94, -3.34, 26.27], [-1.5, -4.9, 25.81], [-5.86, -0.71, 35.75], [-3.08, -8.96, 35.53], [-3.43, -0.2, 35.35], [-1.63, -8.23, 34.3], [-3.63, -7.66, 34.02], [-3.54, -9.79, 33.71], [-3.5, -0.14, 32.65], [-3.44, -2.3, 32.42], [-2.66, -7.81, 32.15], [-3.58, -9.72, 31.09], [-3.99, -0.97, 30.81], [-1.17, -9.24, 30.56], [-2.7, -7.74, 29.49], [-2.62, -9.89, 29.25], [-3.02, -1.13, 28.97], [-1.18, -9.16, 27.9], [-3.2, -8.58, 27.56], [-5.02, -0.53, 27.41], [-2.96, -1.09, 26.33], [-3.85, -7.21, 26.2], [-2.17, -8.98, 25.79], [-6.64, -4.79, 35.75], [-5.82, -2.84, 35.53], [-4.22, -4.27, 35.35], [-4.37, -2.11, 34.3], [-6.37, -1.54, 34.02], [-6.28, -3.68, 33.71], [-4.29, -4.21, 32.65], [-4.22, -6.38, 32.42], [-5.41, -1.7, 32.15], [-6.32, -3.6, 31.09], [-4.77, -5.04, 30.81], [-3.92, -3.12, 30.56], [-5.44, -1.63, 29.5], [-5.39, -3.8, 29.26], [-3.84, -5.24, 28.98], [-3.96, -3.04, 27.98], [-5.94, -2.46, 27.54], [-5.93, -4.52, 27.36], [-3.85, -5.14, 26.43], [-6.45, -1.23, 26.27], [-4.81, -2.64, 25.81], [0.42, -8.86, 35.75], [1.24, -6.92, 35.53], [-5.0, -8.35, 35.35], [-5.16, -6.19, 34.3], [0.69, -5.62, 34.02], [0.78, -7.76, 33.71], [-5.07, -8.29, 32.65], [-6.97, -0.26, 32.42], [-6.19, -5.77, 32.15], [0.74, -7.68, 31.09], [-5.56, -9.12, 30.81], [-4.7, -7.2, 30.56], [-6.24, -5.71, 29.46], [-6.17, -7.89, 29.22], [-4.59, -9.27, 28.94], [-4.8, -7.1, 27.89], [1.11, -6.52, 27.55], [1.29, -8.78, 27.26], [-4.52, -9.21, 26.06], [0.45, -5.29, 26.2], [-5.76, -6.48, 25.75]], "largest_force_eV_per_A": 0.069}, "run_times": ["structure search with the learned potential PET-MAD and D3 (195 atoms): 299 s on 16 vCPUs (AMD EPYC).", "r²SCAN+rVV10 potentials and edges of a bulk crystal in our DFT code (5 atoms): 6 s on 16 vCPUs (AMD EPYC).", "HSE06 band edges of a bulk crystal in our DFT code (5 atoms): 7 s on 16 vCPUs (AMD EPYC).", "r²SCAN+rVV10 relaxation of a slab in our DFT code, 3 runs (90 to 195 atoms): 78 to 351 s each on 16 vCPUs (AMD EPYC).", "r²SCAN+rVV10 single point of a slab in our DFT code, 3 runs (90 to 195 atoms): 101 to 737 s each on 16 vCPUs (AMD EPYC, Intel Xeon)."]}